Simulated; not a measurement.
{"series": "Thermal ALD on TaSi₂(10-12) from TaCl5", "what_changes": "the co-reactant", "about": "These values are gathered from the members' own records, and the series may have further members that aren't given here. A pair of members is compared in the methods that have both. The methods disagree on it if two put it in opposite orders, each by more than any stated margin, and it's otherwise too close to tell if one is within that margin. Signs are counted likewise. A percentage is null where the mean size is within the margin. Agreement between methods doesn't show that they're right.", "quantities": [{"quantity": "the lowest temperature at which the film grows, limited or not, in K", "methods_and_checks": ["Our own mean-field simulations of thermal ALD on one face of the film, every 25 °C from 50 to 650 °C, with rate constants from plane-wave DFT: rev-vdW-DF2's structures and vibrations, and each functional's single points. The model has only the film's own surface and buries free carbon only where a quantity says so, so it can miss the decomposition that ends a real window. It assumes that by-products never return, so that an uphill cycle can run, that a dose of Si or B limits itself, and that just one layer of a compound film can react in a cycle, and mixes freely. It also assumes that H and a co-reactant's own species don't crowd the precursor's, though in DFT's layers they do. Many windows rest on that, so a note gives rev-vdW-DF2's value with shared crowding where it differs. Each cycle has its own list of steps, whose choice can change a carbon-bearing precursor's growth hundreds of times, and decide whether there is any. A full layer can jam, since a step's products need their whole size in it, which can give a false lack of growth. Growth can be very sensitive to those sizes: making one residue 7% smaller cut one cycle's a hundredfold, and giving fragments that differ only in H their own sizes, in place of one, moved some onsets by over 200 K, in several functionals alike. Growth counts as the film's where it's near its composition, the precursor doesn't go on depositing with its residues, and no one foreign solid stays favoured, with over one atom a nm² of its foreign elements on the face, through all the doses (in unlimited growth, the precursor's) of the last cycle, or of most of the last ones where they swing. One usually is after some dose, so a real film may be impure. Growth doesn't count as self-limited where a longer dose of the precursor, or of a co-reactant with Al or Zn, was found to raise the deposit steeply, to several layers. All four functionals put every checked deposition from a halide, a carbonyl or RuO4 too far uphill, by about half of its enthalpy's mean size, so a lack of growth, or etching, may be false even where they agree. This model missed our pass mark against published processes (70% of each outcome right, and temperatures within 50 K, better than guessing their median and 75% in order). So did an earlier version, whose cases guided its changes. It ran at its own doses, on flat faces, and is fitted to no case, but wasn't built blind to any. Growth counted, self-limited or not, at any temperature that the paper tried, unless one foreign solid stayed favoured. The figures are rev-vdW-DF2's. Its new cases are too few for a pass. Of 6 processes that grew the metal, it grew it in 3, but all of those are just old cases with one more dose. In 6 that grew an oxide or a nitride, it grew no metal, but nothing else either. For 7 precursors, its temperatures of decomposition were a mean 219 K from the published ones (42% of the absolute temperature; +162 K with its sign), or 120 K (23%; +40 K) if their carbon can become graphite, against 85 K for guessing their median. Many of the published ones are only upper bounds, and one is disputed. On the old cases, which are no test of the changes, it grew the metal in 19 of the 24 that did (RPBE in 4, and rev-vdW-DF2 in 2 if every adsorbate crowds every other), and wrongly in 3 of the 11 that didn't. It was off by 78 K (16%; +58 K) in 18 lowest reported temperatures of growth, against 47 K for guessing, and by 267 K (50%; +255 K) in 8 of decomposition, or 126 K (24%; +37 K) with graphite, against 86 K. Temperatures outside 50 to 650 °C count as those ends, and without graphite 9 of the 15 precursors didn't decompose below 650 °C. Most of the processes that grew the metal burn the ligands of Ru, Rh or Ir, and none confirms the model's growth from a chloride, or of a silicide or an aluminide. The model also missed our pass mark on published processes for Co, Cu, Ni, Pt, W and four nitrides, with no silicide or aluminide among them. They were listed beforehand, but the model was then changed after runs on closely related cycles, and a few weren't calculated. In rev-vdW-DF2 it grew the metal in 13 of 15 that did (7 if every adsorbate crowds every other, and 4 in RPBE), though two of those were only a Cu precursor's own decomposition. The count stayed at 13 until more of nitrogen's steps were added, which made it 14, but that came after these results had been seen, so the gain is no test. It grew the metal in just 2 of 12 more that had been set aside as poorer tests. It grew a conducting nitride in 2 of 10 that did, and only from 450 °C. Of 28 that gave an oxide, another nitride or nothing, it wrongly grew the conductor in 11 (4 with that crowding), and nothing in 14. With O₂ or O₃ as the only co-reactant, all 12 processes of Co, Cu, Ni and W really gave oxides, but it gave the metal in 7. It was off by a mean 122 K (23% of the absolute temperature; +89 K with its sign) in 11 lowest reported temperatures of growth, most of all on the nitrides, against 79 K for guessing their median. In 11 temperatures of decomposition, many only bounds and none on Cu or Ni, it was off by 264 K (51%; +264 K), or 135 K (26%; +84 K) with graphite, against 66 K. Those figures count as 650 °C the 2 that didn't grow below that, and the 7 that didn't decompose (1 with graphite)."], "members": [{"member": "Si2Cl6 and then H2", "note": "None up to 923 K in rev-vdW-DF2, r²SCAN+rVV10, optB88-vdW and RPBE. "}, {"member": "Si2H6", "note": "None up to 923 K in r²SCAN+rVV10 and RPBE. With shared crowding, none. In rev-vdW-DF2 at 400 °C a dose converts or removes nearly all of the main solid in the one layer within reach, so with a deeper reach it might go on. Near or below the simulated amounts of Si*, DFT's layers rebuild the face or react, so their saturation is unsure, and a real face may go on reacting.", "rev-vdW-DF2": 548.0, "optB88-vdW": 548.0}, {"member": "Si3H8", "note": "None up to 923 K in r²SCAN+rVV10 and RPBE. With shared crowding, none. In rev-vdW-DF2 at 400 °C a dose converts or removes nearly all of the main solid in the one layer within reach, so with a deeper reach it might go on. Near or below the simulated amounts of Si*, DFT's layers rebuild the face or react, so their saturation is unsure, and a real face may go on reacting.", "rev-vdW-DF2": 548.0, "optB88-vdW": 548.0}, {"member": "SiCl4 and then H2", "note": "None up to 923 K in rev-vdW-DF2, r²SCAN+rVV10, optB88-vdW and RPBE. "}, {"member": "SiH2Cl2", "note": "None up to 923 K in r²SCAN+rVV10 and RPBE. With shared crowding, 623 K. In rev-vdW-DF2 at 400 °C a dose converts or removes nearly all of the main solid in the one layer within reach, so with a deeper reach it might go on. Near or below the simulated amounts of Cl*, Si* and SiCl*, DFT's layers rebuild the face or react, so their saturation is unsure, and a real face may go on reacting.", "rev-vdW-DF2": 598.0, "optB88-vdW": 598.0}, {"member": "SiH2I2", "note": "None up to 923 K in r²SCAN+rVV10 and RPBE. In rev-vdW-DF2 at 400 °C a dose converts or removes nearly all of the main solid in the one layer within reach, so with a deeper reach it might go on.", "rev-vdW-DF2": 548.0, "optB88-vdW": 548.0}, {"member": "SiH3CH3", "note": "None up to 923 K in rev-vdW-DF2, r²SCAN+rVV10, optB88-vdW and RPBE. The cycles already deposit from 598 K in rev-vdW-DF2 (solid SiC), 673 K in r²SCAN+rVV10 (solid SiC) and 573 K in optB88-vdW (solid SiC), and only the favouring of that solid keeps this from counting. How much of it would form wasn't calculated. Near or below the simulated amounts of Si*, DFT's layers rebuild the face or react, so their saturation is unsure, and a real face may go on reacting."}, {"member": "SiH3Cl", "note": "None up to 923 K in r²SCAN+rVV10 and RPBE. With shared crowding, none. In rev-vdW-DF2 at 400 °C a dose converts or removes nearly all of the main solid in the one layer within reach, so with a deeper reach it might go on. Near or below the simulated amounts of Cl* and Si*, DFT's layers rebuild the face or react, so their saturation is unsure, and a real face may go on reacting.", "rev-vdW-DF2": 548.0, "optB88-vdW": 548.0}, {"member": "SiH3N(CH3)2", "note": "None up to 923 K in rev-vdW-DF2, r²SCAN+rVV10, optB88-vdW and RPBE. With shared crowding, 648 K. The cycles already deposit from 598 K in rev-vdW-DF2 (solid SiC), 648 K in r²SCAN+rVV10 (solid SiC) and 573 K in optB88-vdW (solid SiC), and only the favouring of that solid keeps this from counting. How much of it would form wasn't calculated. Near or below the simulated amounts of Si*, DFT's layers rebuild the face or react, so their saturation is unsure, and a real face may go on reacting."}, {"member": "SiH4", "note": "None up to 923 K in r²SCAN+rVV10 and RPBE. With shared crowding, none. In rev-vdW-DF2 at 400 °C a dose converts or removes nearly all of the main solid in the one layer within reach, so with a deeper reach it might go on. Near or below the simulated amounts of Si*, DFT's layers rebuild the face or react, so their saturation is unsure, and a real face may go on reacting.", "rev-vdW-DF2": 548.0, "optB88-vdW": 548.0}, {"member": "SiH4 and then H2", "note": "None up to 923 K in r²SCAN+rVV10 and RPBE. With shared crowding, none. In rev-vdW-DF2 at 400 °C a dose converts or removes nearly all of the main solid in the one layer within reach, so with a deeper reach it might go on. Near or below the simulated amounts of Si*, DFT's layers rebuild the face or react, so their saturation is unsure, and a real face may go on reacting.", "rev-vdW-DF2": 548.0, "optB88-vdW": 548.0}, {"member": "SiHCl3 and then H2", "note": "None up to 923 K in rev-vdW-DF2, r²SCAN+rVV10, optB88-vdW and RPBE. Near or below the simulated amounts of Cl*, DFT's layers rebuild the face or react, so their saturation is unsure, and a real face may go on reacting."}], "agreement": {"margin": 25.0, "optB88-vdW against rev-vdW-DF2": {"on_each_member's_sign": {"agree": 7, "disagree": 0}, "on_each_pair's_order": {"agree": 6, "disagree": 0, "too_close_to_tell": 15}, "mean_difference": 0.0, "mean_absolute_difference_as_percent_of_the_mean_size": 0.0, "mean_absolute_difference_in_changes_between_members_as_percent_of_their_mean_size": null}}}, {"quantity": "the width of the film's window of self-limited growth up to 400 °C, in K (25 for each temperature in it)", "methods_and_checks": ["Our own mean-field simulations of thermal ALD on one face of the film, every 25 °C from 50 to 650 °C, with rate constants from plane-wave DFT: rev-vdW-DF2's structures and vibrations, and each functional's single points. The model has only the film's own surface and buries free carbon only where a quantity says so, so it can miss the decomposition that ends a real window. It assumes that by-products never return, so that an uphill cycle can run, that a dose of Si or B limits itself, and that just one layer of a compound film can react in a cycle, and mixes freely. It also assumes that H and a co-reactant's own species don't crowd the precursor's, though in DFT's layers they do. Many windows rest on that, so a note gives rev-vdW-DF2's value with shared crowding where it differs. Each cycle has its own list of steps, whose choice can change a carbon-bearing precursor's growth hundreds of times, and decide whether there is any. A full layer can jam, since a step's products need their whole size in it, which can give a false lack of growth. Growth can be very sensitive to those sizes: making one residue 7% smaller cut one cycle's a hundredfold, and giving fragments that differ only in H their own sizes, in place of one, moved some onsets by over 200 K, in several functionals alike. Growth counts as the film's where it's near its composition, the precursor doesn't go on depositing with its residues, and no one foreign solid stays favoured, with over one atom a nm² of its foreign elements on the face, through all the doses (in unlimited growth, the precursor's) of the last cycle, or of most of the last ones where they swing. One usually is after some dose, so a real film may be impure. Growth doesn't count as self-limited where a longer dose of the precursor, or of a co-reactant with Al or Zn, was found to raise the deposit steeply, to several layers. All four functionals put every checked deposition from a halide, a carbonyl or RuO4 too far uphill, by about half of its enthalpy's mean size, so a lack of growth, or etching, may be false even where they agree. This model missed our pass mark against published processes (70% of each outcome right, and temperatures within 50 K, better than guessing their median and 75% in order). So did an earlier version, whose cases guided its changes. It ran at its own doses, on flat faces, and is fitted to no case, but wasn't built blind to any. Growth counted, self-limited or not, at any temperature that the paper tried, unless one foreign solid stayed favoured. The figures are rev-vdW-DF2's. Its new cases are too few for a pass. Of 6 processes that grew the metal, it grew it in 3, but all of those are just old cases with one more dose. In 6 that grew an oxide or a nitride, it grew no metal, but nothing else either. For 7 precursors, its temperatures of decomposition were a mean 219 K from the published ones (42% of the absolute temperature; +162 K with its sign), or 120 K (23%; +40 K) if their carbon can become graphite, against 85 K for guessing their median. Many of the published ones are only upper bounds, and one is disputed. On the old cases, which are no test of the changes, it grew the metal in 19 of the 24 that did (RPBE in 4, and rev-vdW-DF2 in 2 if every adsorbate crowds every other), and wrongly in 3 of the 11 that didn't. It was off by 78 K (16%; +58 K) in 18 lowest reported temperatures of growth, against 47 K for guessing, and by 267 K (50%; +255 K) in 8 of decomposition, or 126 K (24%; +37 K) with graphite, against 86 K. Temperatures outside 50 to 650 °C count as those ends, and without graphite 9 of the 15 precursors didn't decompose below 650 °C. Most of the processes that grew the metal burn the ligands of Ru, Rh or Ir, and none confirms the model's growth from a chloride, or of a silicide or an aluminide. The model also missed our pass mark on published processes for Co, Cu, Ni, Pt, W and four nitrides, with no silicide or aluminide among them. They were listed beforehand, but the model was then changed after runs on closely related cycles, and a few weren't calculated. In rev-vdW-DF2 it grew the metal in 13 of 15 that did (7 if every adsorbate crowds every other, and 4 in RPBE), though two of those were only a Cu precursor's own decomposition. The count stayed at 13 until more of nitrogen's steps were added, which made it 14, but that came after these results had been seen, so the gain is no test. It grew the metal in just 2 of 12 more that had been set aside as poorer tests. It grew a conducting nitride in 2 of 10 that did, and only from 450 °C. Of 28 that gave an oxide, another nitride or nothing, it wrongly grew the conductor in 11 (4 with that crowding), and nothing in 14. With O₂ or O₃ as the only co-reactant, all 12 processes of Co, Cu, Ni and W really gave oxides, but it gave the metal in 7. It was off by a mean 122 K (23% of the absolute temperature; +89 K with its sign) in 11 lowest reported temperatures of growth, most of all on the nitrides, against 79 K for guessing their median. In 11 temperatures of decomposition, many only bounds and none on Cu or Ni, it was off by 264 K (51%; +264 K), or 135 K (26%; +84 K) with graphite, against 66 K. Those figures count as 650 °C the 2 that didn't grow below that, and the 7 that didn't decompose (1 with graphite)."], "members": [{"member": "Si2Cl6 and then H2", "rev-vdW-DF2": 0.0, "r²SCAN+rVV10": 0.0, "optB88-vdW": 0.0, "RPBE": 0.0}, {"member": "Si2H6", "note": "With shared crowding, 0 K. In rev-vdW-DF2 at 400 °C a dose converts or removes nearly all of the main solid in the one layer within reach, so with a deeper reach it might go on. Near or below the simulated amounts of Si*, DFT's layers rebuild the face or react, so their saturation is unsure, and a real face may go on reacting.", "r²SCAN+rVV10": 0.0, "RPBE": 0.0}, {"member": "Si3H8", "note": "With shared crowding, 0 K. In rev-vdW-DF2 at 400 °C a dose converts or removes nearly all of the main solid in the one layer within reach, so with a deeper reach it might go on. Near or below the simulated amounts of Si*, DFT's layers rebuild the face or react, so their saturation is unsure, and a real face may go on reacting.", "r²SCAN+rVV10": 0.0, "RPBE": 0.0}, {"member": "SiCl4 and then H2", "rev-vdW-DF2": 0.0, "r²SCAN+rVV10": 0.0, "optB88-vdW": 0.0, "RPBE": 0.0}, {"member": "SiH2Cl2", "note": "With shared crowding, 75 K. In rev-vdW-DF2 at 400 °C a dose converts or removes nearly all of the main solid in the one layer within reach, so with a deeper reach it might go on. Near or below the simulated amounts of Cl*, Si* and SiCl*, DFT's layers rebuild the face or react, so their saturation is unsure, and a real face may go on reacting.", "r²SCAN+rVV10": 0.0, "RPBE": 0.0}, {"member": "SiH2I2", "note": "In rev-vdW-DF2 at 400 °C a dose converts or removes nearly all of the main solid in the one layer within reach, so with a deeper reach it might go on.", "r²SCAN+rVV10": 0.0, "RPBE": 0.0}, {"member": "SiH3CH3", "note": "Near or below the simulated amounts of Si*, DFT's layers rebuild the face or react, so their saturation is unsure, and a real face may go on reacting.", "rev-vdW-DF2": 0.0, "r²SCAN+rVV10": 0.0, "optB88-vdW": 0.0, "RPBE": 0.0}, {"member": "SiH3Cl", "note": "With shared crowding, 0 K. In rev-vdW-DF2 at 400 °C a dose converts or removes nearly all of the main solid in the one layer within reach, so with a deeper reach it might go on. Near or below the simulated amounts of Cl* and Si*, DFT's layers rebuild the face or react, so their saturation is unsure, and a real face may go on reacting.", "r²SCAN+rVV10": 0.0, "RPBE": 0.0}, {"member": "SiH3N(CH3)2", "note": "With shared crowding, 50 K. Near or below the simulated amounts of Si*, DFT's layers rebuild the face or react, so their saturation is unsure, and a real face may go on reacting.", "rev-vdW-DF2": 0.0, "r²SCAN+rVV10": 0.0, "optB88-vdW": 0.0, "RPBE": 0.0}, {"member": "SiH4", "note": "With shared crowding, 0 K. In rev-vdW-DF2 at 400 °C a dose converts or removes nearly all of the main solid in the one layer within reach, so with a deeper reach it might go on. Near or below the simulated amounts of Si*, DFT's layers rebuild the face or react, so their saturation is unsure, and a real face may go on reacting.", "r²SCAN+rVV10": 0.0, "RPBE": 0.0}, {"member": "SiH4 and then H2", "note": "With shared crowding, 0 K. In rev-vdW-DF2 at 400 °C a dose converts or removes nearly all of the main solid in the one layer within reach, so with a deeper reach it might go on. Near or below the simulated amounts of Si*, DFT's layers rebuild the face or react, so their saturation is unsure, and a real face may go on reacting.", "r²SCAN+rVV10": 0.0, "RPBE": 0.0}, {"member": "SiHCl3 and then H2", "note": "Near or below the simulated amounts of Cl*, DFT's layers rebuild the face or react, so their saturation is unsure, and a real face may go on reacting.", "rev-vdW-DF2": 0.0, "r²SCAN+rVV10": 0.0, "optB88-vdW": 0.0, "RPBE": 0.0}]}]}